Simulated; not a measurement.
{"formula": "Y6Au2Al", "space_group": "Immm", "property": "plasma frequency and Fermi velocity", "method": {"name": "r²SCAN", "program": "The DFT code and BoltzTraP2 26.3.1", "known_error": "In our tests on 28 metals, its plasma frequencies missed the measured ones by 13% in the median and were mostly too high, most of all in the magnets Fe and FeSn, at 1.7 and 2.6 times the measured."}, "notes": ["BoltzTraP2 interpolated the bands from 1331 irreducible k-points. The sums over the Fermi surface are at 300 K, without spin–orbit coupling. The plasma frequency is Drude's, unscreened. All electrons are taken to have one mean free path λ, which isn't calculated. Correlations that make electrons heavier are left out."], "structure": {"cell": {"a": 9.602, "b": 9.743, "c": 10.536}, "sites": [["Y", "8l", 0, 0.3053, 0.2371], ["Y", "8m", 0.2042, 0, 0.1709], ["Y", "8n", 0.2846, 0.3188, 0], ["Au", "4g", 0, 0.1596, 0], ["Au", "4i", 0, 0, 0.3658], ["Al", "2b", 0, 0.5, 0.5], ["Al", "2d", 0.5, 0, 0.5]], "relaxed_in": "r²SCAN", "starting_structure": "a guess, made by putting other elements into a known structure and scaling its cell"}, "values": {"plasma_frequency_eV": 1.64, "rms_fermi_velocity_1e5_m_per_s": 1.71, "resistivity_times_mean_free_path_1e-16_ohm_m2": 33.7, "lowest_plasma_frequency_eV": 1.61, "highest_plasma_frequency_eV": 1.68, "resistivity_times_mean_free_path_along_best_axis_1e-16_ohm_m2": 32.7, "resistivity_times_mean_free_path_along_worst_axis_1e-16_ohm_m2": 34.6}, "ground_state": {"method": "r²SCAN", "program": "dft", "energy_above_hull_meV_per_atom": 61, "magnetic_order": "none"}, "notes_on_the_results": {"notes": ["The plasma frequency is 1.68 eV along b, 1.65 along c and 1.61 along a, with a root mean square of 1.64. On their own k-mesh, these sums have 0.97 states per eV and atom at the Fermi level.", "The resistivity times λ is 32.7 × 10⁻¹⁶ Ω m² along b, 33.8 along c and 34.6 along a, with a harmonic mean of 33.7."]}, "run_times": {"this_property": ["r²SCAN single point with band energies, 9 runs (18 atoms, 96 k-points): from 21 s (bands at 38 k-points) to 4.7 min (bands at 1,331 k-points) on 16 vCPUs, summing to 12 min.", "BoltzTraP2, band interpolation and Boltzmann transport, 5 runs (18 atoms, 11 bands): from 4 s (38 irreducible k-points) to 15 s (1,331 irreducible k-points) on 4 vCPUs (AMD EPYC), summing to 33 s.", "Together these used 3.3 vCPU-hours."]}}